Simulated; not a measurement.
{"series": "Pairs of Cu on a site of Zn with a defect on a site of Zn in wurtzite ZnO, at the charge +1", "what_changes": "the partner", "about": "These values are gathered from the members' own records, and the series may have further members that aren't given here. A pair of members is compared in the methods that have both. The methods disagree on it if two put it in opposite orders, each by more than any stated margin, and it's otherwise too close to tell if one is within that margin. Signs are counted likewise. A percentage is null where the mean size is within the margin. Agreement between methods doesn't show that they're right.", "quantities": [{"quantity": "the relaxation volume with the Fermi level tied to the conduction band's edge, in Å³", "methods_and_checks": ["Plane-wave PAW DFT, from supercells' stresses, with each method on its own lattice. Against measurements, and as a share of their mean size, HSE06 missed the volumes of 12 dopants in Si, Ge, GaAs and diamond by 20% on average, the pressure shifts of 16 levels in Si, Ge, GaAs and InP by 19%, and the traceless dipoles of 6 defects in Si and diamond by 26%, with every clear sign right. Most of those levels' shifts are largely the band's own. No other host was checked, and so no oxide or nitride."], "members": [{"member": "Al on a site of Zn", "HSE06": 0.1, "DD-r²SCAN": 0.3, "r²SCAN": -0.2, "HSEsol": 0.2}, {"member": "Ga on a site of Zn", "HSE06": 3.3, "DD-r²SCAN": 3.2, "r²SCAN": 2.9, "HSEsol": 3.1}, {"member": "In on a site of Zn", "HSE06": 10.7, "DD-r²SCAN": 10.4, "r²SCAN": 10.2, "HSEsol": 10.2}, {"member": "Si on a site of Zn", "HSE06": 3.2, "DD-r²SCAN": 2.6, "HSEsol": 2.5}, {"member": "Sn on a site of Zn", "HSE06": 15.1, "DD-r²SCAN": 13.4, "HSEsol": 13.4}], "agreement": {"margin": 0.7, "all methods": {"on_each_member's_sign": {"agree": 4, "disagree": 0, "too_close_to_tell": 1}, "on_each_pair's_order": {"agree": 9, "disagree": 0, "too_close_to_tell": 1}}, "DD-r²SCAN against HSE06": {"on_each_member's_sign": {"agree": 4, "disagree": 0, "too_close_to_tell": 1}, "on_each_pair's_order": {"agree": 9, "disagree": 0, "too_close_to_tell": 1}, "mean_difference": -0.5, "mean_absolute_difference_as_percent_of_the_mean_size": 9.0, "mean_absolute_difference_in_changes_between_members_as_percent_of_their_mean_size": 11.5}, "HSEsol against HSE06": {"on_each_member's_sign": {"agree": 4, "disagree": 0, "too_close_to_tell": 1}, "on_each_pair's_order": {"agree": 9, "disagree": 0, "too_close_to_tell": 1}, "mean_difference": -0.6, "mean_absolute_difference_as_percent_of_the_mean_size": 9.9, "mean_absolute_difference_in_changes_between_members_as_percent_of_their_mean_size": 10.9}, "r²SCAN against HSE06": {"on_each_member's_sign": {"agree": 2, "disagree": 0, "too_close_to_tell": 1}, "on_each_pair's_order": {"agree": 3, "disagree": 0}, "mean_difference": -0.4, "mean_absolute_difference_as_percent_of_the_mean_size": 8.5, "mean_absolute_difference_in_changes_between_members_as_percent_of_their_mean_size": 1.9}}}]}